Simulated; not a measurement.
{"subject": "Diffusion of B in place of Si, with one Si vacancy, along the (101) twin boundary of NiSi (MnP type)", "series": ["Vacancies, alone or with a guest, diffusing along the (101) twin boundary of NiSi (MnP type), in which the moving element changes", "Diffusion of B in place of Si, with one Si vacancy, along grain boundaries of NiSi (MnP type), in which the boundary changes"], "method": "Plane-wave PAW r²SCAN, at a cutoff of 480 eV, with no spin–orbit coupling, zero-point energy, tunnelling or entropy. The periodic cell has 224 sites and one defect, 10.1 Å from its images. Its size is fixed, as are the atoms at its second boundary, 13.3 Å away. The perfect crystal's cell has 96 sites, and meshes that are about as dense. A learned potential proposed the defect's forms and the hops between them, some of several atoms at once, within about 4.5 Å of the boundary. An optimiser of ours then relaxed on r²SCAN's forces the forms that might be lowest, and the forms and saddles of the lowest routes, aiming at 0.03 eV/Å, on 4 k-points and with a Gaussian smearing of 0.25 eV. Those runs had no spin. It passed by those of the host's hops that the potential, corrected by the case's DFT results, put about 0.3 eV or more under their route's top. Hops in which atoms pass from site to site in a ring round the cell, or that take an antisite about half its width from the rest of the defect, were left out. Each relaxed hop was traced from end to end, in steps that move no atom by more than about 1 Å, so a short one may have no points but its ends and its top. No frequencies were calculated. Each energy is a single point on 21 k-points, with a search for lower electronic states, extrapolated from a smearing of 0.15 eV. There the program solves a few k-points and interpolates to the rest, and the search's trials take a coarser mesh. The other methods are such single points on r²SCAN's deciding structures, on 21 k-points, scaled to their own volume of NiSi: PBEsol (360 eV, lengths × 0.9978) and RPBE (360 eV, lengths × 1.0162). Lengths, charges and moments are r²SCAN's. A route is a chain of hops that carries B on without end, at least partly along the named direction, and its migration barrier is its highest point over that defect's lowest form. A guest and its vacancy or extra atom travel together, within about half the cell's width, so routes on which they part are left out. Of the host's atoms only Si was sent from site to site, so forms and routes with antisites weren't sought, though any that turned up count. They could raise or lower the barrier. Each migration barrier counts from the lowest state in its own cell, so where the boundary binds the mover it can have a higher one than the crystal and still carry more.", "known_errors": "In random cases without a gap, a second search, twice as hard and on another potential, changed the easiest direction's value by 0.03 eV on average (2% of the mean value), and by over 0.1 eV in 4 of 32, and the other direction's by 0.02 eV on average (1% of the mean value), and by over 0.1 eV in 3 of 32. In tests, mostly of metals' grain boundaries, a new search in a cell of about twice the area changed the easiest direction's value by 0.15 eV on average (8% of the mean value), and by over 0.1 eV in 7 of 12, and the other direction's by 0.13 eV on average (6% of the mean value), and by over 0.1 eV in 3 of 11. One ordered boundary or interface at 0 K isn't a real one, which is more disordered and has many routes. ", "lab_check": "Too few measurements could be compared to pass or fail our migration barriers in conducting compounds. The mean error of r²SCAN was 1.56 eV for 3 loosely measured activation energies of guests in films of TiN (205% of their size, with all of ours too high). Such measurements disagree widely, and a film may have open gaps between its grains.", "clean_boundary": {"method": "r²SCAN", "crystal": "MnP type", "disorientation_deg": 85.01, "energy_J_m2": 0.573, "excess_volume_A": 0.15, "roomiest_hole_radius_A": 2.06, "roomiest_hole_radius_in_the_bulk_A": 1.93, "repeat_in_coincidence_cells": 2, "found_by": "A search of 978 trials on interatomic potentials, ranked by the learned PET-MAD, varied the grains' slide, the boundary's number of atoms and its repeat, at the crystal's composition. r²SCAN relaxed the lowest candidates, and this is the lowest of those that ended soundly, or the simplest that ties with it."}, "in_the_perfect_crystal": [{"defect": "B in place of Si, with one Si vacancy", "searched": {"PET-MAD": {"starts": 53, "forms": 27, "paths": 188}, "r²SCAN": {"forms": 17, "paths": 3, "further_tops_looked_at": 3}}, "forms": [{"form": "A", "B": {"neighbours_A": {"Ni": [2.05, 2.07, 2.15, 2.26, 2.29, 2.36], "Si": [2.56, 2.61]}, "next_atom_beyond_those_A": 3.19, "Voronoi_volume_A3": 10.6, "from_the_nearest_Si_site_A": 0.13, "Bader_charge_e": -0.13}, "emptiest_Si_site_before_it_was_emptied": {"neighbours_A": {"Ni": [2.26, 2.31, 2.31, 2.36, 2.39, 2.39], "Si": [2.65, 2.65]}, "next_atom_beyond_those_A": 3.16, "Voronoi_volume_A3": 12.3}, "nearest_atom_to_that_site_now_A": 2.24, "B_to_that_A": 4.69, "over_the_lowest_form_eV": {"r²SCAN": 0.0}}, {"form": "B", "B": {"neighbours_A": {"Ni": [2.0, 2.16, 2.17, 2.25, 2.35, 2.35], "Si": [2.55, 2.55]}, "next_atom_beyond_those_A": 3.22, "Voronoi_volume_A3": 10.8, "from_the_nearest_Si_site_A": 0.08, "Bader_charge_e": -0.15}, "emptiest_Si_site_before_it_was_emptied": {"neighbours_A": {"Ni": [2.26, 2.31, 2.31, 2.36, 2.39, 2.39], "Si": [2.65, 2.65]}, "next_atom_beyond_those_A": 3.16, "Voronoi_volume_A3": 12.3}, "nearest_atom_to_that_site_now_A": 2.23, "B_to_that_A": 4.44, "over_the_lowest_form_eV": {"r²SCAN": 0.01}}, {"form": "C", "B": {"neighbours_A": {"Ni": [2.06, 2.18, 2.18, 2.2, 2.2, 2.3], "Si": [2.6, 2.61]}, "next_atom_beyond_those_A": 3.24, "Voronoi_volume_A3": 10.5, "from_the_nearest_Si_site_A": 0.11, "Bader_charge_e": -0.19}, "emptiest_Si_site_before_it_was_emptied": {"neighbours_A": {"Ni": [2.26, 2.31, 2.31, 2.36, 2.39, 2.39], "Si": [2.65, 2.65]}, "next_atom_beyond_those_A": 3.16, "Voronoi_volume_A3": 12.3}, "nearest_atom_to_that_site_now_A": 2.25, "B_to_that_A": 3.14, "over_the_lowest_form_eV": {"r²SCAN": 0.03}}, {"form": "D", "B": {"neighbours_A": {"Ni": [2.09, 2.11, 2.19, 2.25, 2.26, 2.39], "Si": [2.42, 2.61]}, "next_atom_beyond_those_A": 3.17, "Voronoi_volume_A3": 10.6, "from_the_nearest_Si_site_A": 0.14, "Bader_charge_e": -0.2}, "emptiest_Si_site_before_it_was_emptied": {"neighbours_A": {"Ni": [2.26, 2.31, 2.31, 2.36, 2.39, 2.39], "Si": [2.65, 2.65]}, "next_atom_beyond_those_A": 3.16, "Voronoi_volume_A3": 12.3}, "nearest_atom_to_that_site_now_A": 2.24, "B_to_that_A": 3.25, "over_the_lowest_form_eV": {"r²SCAN": 0.09}}, {"form": "E", "B": {"neighbours_A": {"Ni": [2.05, 2.08, 2.16, 2.18, 2.26, 2.31], "Si": [2.53]}, "next_atom_beyond_those_A": 3.14, "Voronoi_volume_A3": 10.7, "from_the_nearest_Si_site_A": 0.14, "Bader_charge_e": -0.15}, "emptiest_Si_site_before_it_was_emptied": {"neighbours_A": {"Ni": [2.26, 2.31, 2.31, 2.36, 2.39, 2.39], "Si": [2.65, 2.65]}, "next_atom_beyond_those_A": 3.16, "Voronoi_volume_A3": 12.3}, "nearest_atom_to_that_site_now_A": 2.23, "B_to_that_A": 2.69, "over_the_lowest_form_eV": {"r²SCAN": 0.14}}, {"form": "F", "B": {"neighbours_A": {"Ni": [1.97, 2.22, 2.24, 2.25, 2.41, 2.41], "Si": [2.05, 2.21]}, "next_atom_beyond_those_A": 3.18, "Voronoi_volume_A3": 10.7, "from_the_nearest_Si_site_A": 1.83, "Bader_charge_e": -0.59}, "emptiest_Si_site_before_it_was_emptied": {"neighbours_A": {"Ni": [2.26, 2.31, 2.31, 2.36, 2.39, 2.39], "Si": [2.65, 2.65]}, "next_atom_beyond_those_A": 3.16, "Voronoi_volume_A3": 12.3}, "nearest_atom_to_that_site_now_A": 1.84, "B_to_that_A": 1.84, "over_the_lowest_form_eV": {"r²SCAN": 0.35}}, {"form": "G", "B": {"neighbours_A": {"Ni": [2.02, 2.16, 2.16, 2.28, 2.29, 2.47], "Si": [2.05]}, "next_atom_beyond_those_A": 2.99, "Voronoi_volume_A3": 10.6, "from_the_nearest_Si_site_A": 0.24, "Bader_charge_e": -0.45}, "emptiest_Si_site_before_it_was_emptied": {"neighbours_A": {"Ni": [2.26, 2.31, 2.31, 2.36, 2.39, 2.39], "Si": [2.65, 2.65]}, "next_atom_beyond_those_A": 3.16, "Voronoi_volume_A3": 12.3}, "nearest_atom_to_that_site_now_A": 1.8, "B_to_that_A": 2.81, "host_atoms_well_off_their_sites": 1, "over_the_lowest_form_eV": {"r²SCAN": 0.58}}], "main_hops": [{"hop": 1, "between_forms": ["D", "F"], "atoms_that_move_A": [["B", 1.72]], "B_at_the_top": {"neighbours_A": {"Ni": [1.96, 2.08, 2.14, 2.21], "Si": [2.05, 2.33]}, "next_atom_beyond_those_A": 2.67, "Voronoi_volume_A3": 11.1, "Bader_charge_e": -0.55}, "top_over_its_two_ends_eV": {"r²SCAN": [0.3, 0.04]}, "top_over_the_lowest_form_eV": {"r²SCAN": 0.39}}, {"hop": 2, "between_forms": ["D", "E"], "atoms_that_move_A": [["Si", 2.32]], "Si_at_the_top": {"neighbours_A": {"Ni": [2.15, 2.16, 2.31, 2.37], "B": [2.51]}, "next_atom_beyond_those_A": 2.69, "Voronoi_volume_A3": 14.2, "Bader_charge_e": 0.7}, "top_over_its_two_ends_eV": {"r²SCAN": [0.72, 0.67]}, "top_over_the_lowest_form_eV": {"r²SCAN": 0.81}}, {"hop": 3, "between_forms": ["G", "E"], "atoms_that_move_A": [["Si", 1.71]], "Si_at_the_top": {"neighbours_A": {"B": [2.11], "Ni": [2.16, 2.19, 2.2, 2.28]}, "next_atom_beyond_those_A": 2.7, "Voronoi_volume_A3": 12.6, "Bader_charge_e": 0.77}, "top_over_its_two_ends_eV": {"r²SCAN": [0.29, 0.73]}, "top_over_the_lowest_form_eV": {"r²SCAN": 0.87}}], "lowest_route_in_any_direction": {"hops_in_a_repeat": 6, "repeat_A": 3.34, "highest_hop": 3, "migration_barrier_eV": {"r²SCAN": 0.87, "PBEsol": 0.92, "RPBE": 0.78}}}], "at_the_boundary": [{"defect": "B in place of Si, with one Si vacancy", "searched": {"PET-MAD": {"starts": 284, "forms": 375, "paths": 1185}, "r²SCAN": {"forms": 48, "paths": 38, "further_tops_looked_at": 43}}, "forms": [{"form": "A", "B": {"height_A": 3.3, "neighbours_A": {"Ni": [2.06, 2.11, 2.16, 2.2, 2.26, 2.38], "Si": [2.38, 2.57]}, "next_atom_beyond_those_A": 3.18, "Voronoi_volume_A3": 10.3, "from_the_nearest_Si_site_A": 0.1, "Bader_charge_e": -0.24}, "emptiest_Si_site_before_it_was_emptied": {"height_A": 3.19, "neighbours_A": {"Ni": [2.31, 2.35, 2.35, 2.39, 2.4, 2.4], "Si": [2.63, 2.63]}, "next_atom_beyond_those_A": 2.9, "Voronoi_volume_A3": 12.6}, "nearest_atom_to_that_site_now_A": 2.33, "B_to_that_A": 3.27, "over_the_lowest_form_eV": {"r²SCAN": 0.0}}, {"form": "B", "B": {"height_A": 3.3, "neighbours_A": {"Ni": [2.07, 2.11, 2.16, 2.2, 2.25, 2.38], "Si": [2.38, 2.57]}, "next_atom_beyond_those_A": 3.18, "Voronoi_volume_A3": 10.3, "from_the_nearest_Si_site_A": 0.17, "Bader_charge_e": -0.24}, "emptiest_Si_site_before_it_was_emptied": {"height_A": 3.32, "neighbours_A": {"Ni": [2.23, 2.25, 2.25, 2.35, 2.38, 2.39], "Si": [2.64, 2.64]}, "next_atom_beyond_those_A": 3.14, "Voronoi_volume_A3": 12.0}, "nearest_atom_to_that_site_now_A": 2.21, "B_to_that_A": 3.27, "over_the_lowest_form_eV": {"r²SCAN": 0.0}}, {"form": "C", "B": {"height_A": 3.36, "neighbours_A": {"Ni": [2.06, 2.11, 2.12, 2.19, 2.19, 2.3], "Si": [2.58, 2.58]}, "next_atom_beyond_those_A": 3.22, "Voronoi_volume_A3": 10.2, "from_the_nearest_Si_site_A": 0.05, "Bader_charge_e": -0.2}, "emptiest_Si_site_before_it_was_emptied": {"height_A": 3.83, "neighbours_A": {"Ni": [2.27, 2.3, 2.3, 2.32, 2.42, 2.42], "Si": [2.66, 2.66]}, "next_atom_beyond_those_A": 3.14, "Voronoi_volume_A3": 12.4}, "nearest_atom_to_that_site_now_A": 2.2, "B_to_that_A": 3.16, "over_the_lowest_form_eV": {"r²SCAN": 0.1}}, {"form": "D", "B": {"height_A": 2.46, "neighbours_A": {"Ni": [2.05, 2.1, 2.2, 2.2, 2.25, 2.29], "Si": [2.5]}, "next_atom_beyond_those_A": 3.01, "Voronoi_volume_A3": 11.0, "from_the_nearest_Si_site_A": 0.17, "Bader_charge_e": -0.16}, "emptiest_Si_site_before_it_was_emptied": {"height_A": 3.19, "neighbours_A": {"Ni": [2.31, 2.35, 2.35, 2.39, 2.4, 2.4], "Si": [2.63, 2.63]}, "next_atom_beyond_those_A": 2.9, "Voronoi_volume_A3": 12.6}, "nearest_atom_to_that_site_now_A": 2.33, "B_to_that_A": 2.56, "over_the_lowest_form_eV": {"r²SCAN": 0.4}}, {"form": "E", "B": {"height_A": 4.02, "neighbours_A": {"Ni": [2.05, 2.06, 2.08, 2.1, 2.17, 2.25]}, "next_atom_beyond_those_A": 2.7, "Voronoi_volume_A3": 10.0, "from_the_nearest_Si_site_A": 0.24, "Bader_charge_e": -0.13}, "emptiest_Si_site_before_it_was_emptied": {"height_A": 1.82, "neighbours_A": {"Ni": [2.29, 2.31, 2.32, 2.32, 2.44], "Si": [2.66, 2.67, 2.71]}, "next_atom_beyond_those_A": 2.93, "Voronoi_volume_A3": 13.4}, "nearest_atom_to_that_site_now_A": 1.89, "B_to_that_A": 2.86, "over_the_lowest_form_eV": {"r²SCAN": 0.5}}, {"form": "F", "B": {"height_A": 3.76, "neighbours_A": {"Ni": [2.11, 2.11, 2.13, 2.18, 2.34, 2.34], "Si": [2.53, 2.54]}, "next_atom_beyond_those_A": 3.24, "Voronoi_volume_A3": 10.6, "from_the_nearest_Si_site_A": 0.12, "Bader_charge_e": -0.14}, "emptiest_Si_site_before_it_was_emptied": {"height_A": 3.32, "neighbours_A": {"Ni": [2.23, 2.25, 2.25, 2.35, 2.38, 2.39], "Si": [2.64, 2.64]}, "next_atom_beyond_those_A": 3.14, "Voronoi_volume_A3": 12.0}, "nearest_atom_to_that_site_now_A": 2.19, "B_to_that_A": 3.23, "over_the_lowest_form_eV": {"r²SCAN": 0.66}}, {"form": "G", "B": {"height_A": 3.4, "neighbours_A": {"Ni": [2.06, 2.07, 2.16, 2.18, 2.27, 2.32], "Si": [2.48]}, "next_atom_beyond_those_A": 3.13, "Voronoi_volume_A3": 10.6, "from_the_nearest_Si_site_A": 0.22, "Bader_charge_e": -0.16}, "emptiest_Si_site_before_it_was_emptied": {"height_A": 2.58, "neighbours_A": {"Ni": [2.26, 2.3, 2.3, 2.34, 2.35, 2.37], "Si": [2.63, 2.64]}, "next_atom_beyond_those_A": 3.12, "Voronoi_volume_A3": 12.1}, "nearest_atom_to_that_site_now_A": 2.19, "B_to_that_A": 2.7, "over_the_lowest_form_eV": {"r²SCAN": 0.87}}], "main_hops": [{"hop": 1, "between_forms": ["D", "G"], "atoms_that_move_A": [["B", 2.65]], "B_at_the_top": {"height_A": 3.22, "neighbours_A": {"Ni": [1.94, 1.98]}, "next_atom_beyond_those_A": 2.2, "Voronoi_volume_A3": 12.9, "Bader_charge_e": -0.13}, "top_over_its_two_ends_eV": {"r²SCAN": [0.72, 0.26]}, "top_over_the_lowest_form_eV": {"r²SCAN": 1.12}}, {"hop": 2, "between_forms": ["one that isn't listed", "one that isn't listed"], "atoms_that_move_A": [["Si", 2.36]], "Si_at_the_top": {"height_A": 2.5, "neighbours_A": {"Ni": [2.14, 2.15, 2.3, 2.4], "B": [2.47], "Si": [2.62]}, "next_atom_beyond_those_A": 2.74, "Voronoi_volume_A3": 13.6, "Bader_charge_e": 0.68}, "top_over_the_lowest_form_eV": {"r²SCAN": 1.14}}, {"hop": 3, "between_forms": ["C", "F"], "atoms_that_move_A": [["B", 3.25]], "B_at_the_top": {"height_A": 2.99, "neighbours_A": {"Ni": [1.98, 1.98, 2.23], "Si": [2.12, 2.12]}, "next_atom_beyond_those_A": 2.67, "Voronoi_volume_A3": 11.8, "Bader_charge_e": -0.59}, "top_over_its_two_ends_eV": {"r²SCAN": [1.11, 0.56]}, "top_over_the_lowest_form_eV": {"r²SCAN": 1.22}}, {"hop": 4, "between_forms": ["one that isn't listed", "one that isn't listed"], "atoms_that_move_A": [["Si", 2.92]], "Si_at_the_top": {"height_A": 1.82, "neighbours_A": {"Ni": [2.14, 2.21, 2.23, 2.51], "Si": [2.44], "B": [2.55]}, "next_atom_beyond_those_A": 2.97, "Voronoi_volume_A3": 14.5, "Bader_charge_e": 0.61}, "top_over_the_lowest_form_eV": {"r²SCAN": 1.4}}, {"hop": 5, "between_forms": ["one that isn't listed", "one that isn't listed"], "atoms_that_move_A": [["Si", 2.47]], "Si_at_the_top": {"height_A": 2.87, "neighbours_A": {"Ni": [2.12, 2.14, 2.34, 2.6], "B": [2.18], "Si": [2.67]}, "next_atom_beyond_those_A": 2.98, "Voronoi_volume_A3": 14.4, "Bader_charge_e": 0.85}, "top_over_the_lowest_form_eV": {"r²SCAN": 1.49}}, {"hop": 6, "between_forms": ["one that isn't listed", "one that isn't listed"], "atoms_that_move_A": [["Si", 2.56]], "Si_at_the_top": {"height_A": 2.9, "neighbours_A": {"Ni": [2.08, 2.11]}, "next_atom_beyond_those_A": 2.46, "Voronoi_volume_A3": 14.5, "Bader_charge_e": 0.82}, "top_over_the_lowest_form_eV": {"r²SCAN": 1.5}}, {"hop": 7, "between_forms": ["F", "E"], "atoms_that_move_A": [["Si", 3.44]], "Si_at_the_top": {"height_A": 3.0, "neighbours_A": {"Ni": [2.15, 2.19, 2.21, 2.29, 2.48, 2.76], "B": [2.16], "Si": [2.49]}, "next_atom_beyond_those_A": 3.43, "Voronoi_volume_A3": 11.6, "Bader_charge_e": 0.64}, "top_over_its_two_ends_eV": {"r²SCAN": [0.84, 1.0]}, "top_over_the_lowest_form_eV": {"r²SCAN": 1.5}}], "lowest_route_along_[010]": {"hops_in_a_repeat": 24, "repeat_A": {"[010]": 6.69, "[-101]": 0.0}, "highest_hop": 2, "migration_barrier_eV": {"r²SCAN": 1.14, "PBEsol": 1.24, "RPBE": 1.03}}, "lowest_route_along_[-101]": {"hops_in_a_repeat": 26, "repeat_A": {"[010]": 6.69, "[-101]": 7.56}, "highest_hop": 7, "migration_barrier_eV": {"r²SCAN": 1.5, "PBEsol": 1.61, "RPBE": 1.35}}}], "result": {"in the perfect crystal": {"migration_barrier_eV": {"r²SCAN": 0.87, "PBEsol": 0.92, "RPBE": 0.78}}, "along [010]": {"migration_barrier_eV": {"r²SCAN": 1.14, "PBEsol": 1.24, "RPBE": 1.03}}, "along [-101]": {"migration_barrier_eV": {"r²SCAN": 1.5, "PBEsol": 1.61, "RPBE": 1.35}}, "segregation_energy_eV_negative_if_bound": {"r²SCAN": -0.05, "PBEsol": -0.06, "RPBE": -0.05}, "easiest_top_over_the_lowest_state_in_the_perfect_crystal_eV": {"r²SCAN": 1.09, "PBEsol": 1.18, "RPBE": 0.98}, "easiest_direction_less_the_perfect_crystal_eV": {"r²SCAN": 0.27, "PBEsol": 0.32, "RPBE": 0.25}, "agreement": "The methods agree on the sign. In r²SCAN, PBEsol and RPBE the migration barrier is higher along the boundary. They span 0.07 eV, or 22% of the largest.", "with_the_segregation_energy_counted": {"about": "That difference plus the segregation energy is the change in the activation energy of the flux that this defect carries, while it's dilute and in equilibrium with the perfect crystal. A strongly bound one soon fills its sites, and then gains less. Another defect may carry more.", "easiest_direction_less_the_perfect_crystal_eV": {"r²SCAN": 0.22, "PBEsol": 0.26, "RPBE": 0.2}, "agreement": "The methods agree on the sign. In r²SCAN, PBEsol and RPBE that flux has a higher activation energy along the boundary. They span 0.06 eV, or 23% of the largest."}, "log10_rates": {"about": "The common logarithm of (kT/h) exp(−E/kT), per second, with that migration barrier as E. The prefactor is assumed, and entropies and correlation are left out, so it may be off by a few powers of ten. It's for a defect that is already there.", "at_100_C": {"easiest direction": {"r²SCAN": -2.5, "PBEsol": -3.9, "RPBE": -1.0, "spread": 2.9}, "perfect crystal": {"r²SCAN": 1.1, "PBEsol": 0.5, "RPBE": 2.4, "spread": 1.9}}, "at_400_C": {"easiest direction": {"r²SCAN": 4.6, "PBEsol": 3.9, "RPBE": 5.4, "spread": 1.5}, "perfect crystal": {"r²SCAN": 6.6, "PBEsol": 6.3, "RPBE": 7.3, "spread": 1.0}}}}, "structures": {"of": "B in place of Si, with one Si vacancy, at the boundary, relaxed in r²SCAN", "cell_A": [[6.6893, 7.5588, 0.0], [-6.6893, 7.5588, 0.0], [0.0, 0.0, 26.6576]], "boundary_at_z_A": 13.33, "symbols": "Ni Ni Ni Ni Ni Ni Ni Ni Ni Ni Ni Ni Ni Ni Ni Ni Ni Ni Ni Ni Ni Ni Ni Ni Si Si Si Si Si Si Si Si Si Si Si Si Si Si Si Si Ni Ni Ni Ni Ni Ni Ni Ni Ni Ni Ni Ni Ni Ni Ni Ni Ni Ni Ni Ni Ni Ni Ni Ni Ni Ni Ni Ni Ni Ni Ni Ni Ni Ni Ni Ni Ni Ni Ni Ni Ni Ni Ni Ni Ni Ni Ni Ni Ni Ni Ni Ni Ni Ni Ni Ni Ni Ni Ni Ni Ni Ni Ni Ni Ni Ni Ni Ni Ni Ni Ni Ni Ni Ni Ni Ni Ni Ni Ni Ni Ni Ni Ni Ni Ni Ni Ni Ni Si Si Si Si Si Si Si Si Si Si Si Si Si Si Si Si Si Si Si Si Si Si Si Si Si Si Si Si Si Si Si Si Si Si Si Si Si Si Si Si Si Si Si Si Si Si Si Si Si Si Si Si Si Si Si Si Si Si Si Si Si Si Si Si Si Si Si Si Si Si Si Si Si Si Si Si Si Si Si Si Si Si Si Si Si Si Si Si Si Si Si Si Si Si B", "lowest_form_A": [[0.57, 6.38, 0.34], [4.44, 6.38, 0.34], [0.96, 4.14, 1.7], [4.05, 4.14, 1.7], [2.51, 0.21, 1.78], [5.85, 0.26, 1.91], [5.85, 4.04, 24.75], [2.51, 3.99, 24.88], [0.96, 0.36, 24.96], [4.05, 0.36, 24.96], [4.44, 2.61, 26.31], [0.57, 2.6, 26.31], [0.57, 13.94, 0.34], [4.44, 13.94, 0.34], [0.96, 11.7, 1.7], [4.05, 11.7, 1.7], [2.51, 7.77, 1.78], [5.85, 7.82, 1.91], [5.85, 11.6, 24.75], [2.51, 11.55, 24.88], [0.96, 7.92, 24.96], [4.05, 7.92, 24.96], [4.44, 10.16, 26.31], [0.57, 10.16, 26.31], [2.51, 5.13, 0.21], [5.85, 4.46, 0.3], [0.84, 1.82, 1.82], [4.18, 1.82, 1.82], [0.84, 5.6, 24.84], [4.18, 5.6, 24.84], [5.85, 0.68, 26.36], [2.51, 1.35, 26.45], [2.51, 12.69, 0.21], [5.85, 12.02, 0.3], [0.84, 9.38, 1.82], [4.18, 9.38, 1.82], [0.84, 13.16, 24.84], [4.18, 13.16, 24.84], [5.85, 8.24, 26.36], [2.51, 8.91, 26.45], [0.82, 2.86, 4.04], [4.19, 2.86, 4.03], [2.51, 6.6, 4.14], [5.84, 6.57, 4.15], [4.19, 0.65, 5.46], [0.82, 0.66, 5.48], [5.85, 4.38, 5.52], [2.51, 4.37, 5.56], [4.17, 6.95, 7.92], [0.84, 6.97, 7.8], [5.87, 3.14, 7.86], [2.52, 3.12, 7.86], [0.84, 4.72, 9.14], [4.16, 4.78, 9.21], [5.78, 0.96, 9.31], [2.5, 0.93, 9.3], [0.85, 3.59, 11.37], [4.14, 3.63, 11.53], [5.6, 7.21, 11.55], [2.89, 7.26, 11.66], [2.22, 5.01, 12.93], [6.14, 4.97, 12.96], [6.14, 1.22, 13.65], [2.22, 1.2, 13.64], [5.72, 3.43, 15.0], [2.64, 3.43, 14.99], [4.18, 7.35, 15.09], [0.85, 7.3, 15.15], [5.86, 4.7, 17.33], [2.5, 4.7, 17.33], [4.18, 0.96, 17.44], [0.84, 1.0, 17.44], [2.51, 6.92, 18.77], [5.85, 6.91, 18.77], [0.84, 3.2, 18.81], [4.18, 3.2, 18.85], [2.51, 0.59, 21.1], [5.86, 0.59, 21.14], [0.84, 4.44, 21.18], [4.18, 4.43, 21.19], [5.85, 2.79, 22.51], [2.51, 2.83, 22.52], [0.83, 6.64, 22.62], [4.19, 6.64, 22.62], [0.83, 10.43, 4.03], [4.18, 10.43, 4.02], [2.5, 14.16, 4.14], [5.86, 14.13, 4.15], [4.16, 8.2, 5.47], [0.86, 8.22, 5.46], [5.86, 11.93, 5.51], [2.5, 11.94, 5.54], [4.18, 14.54, 7.79], [0.82, 14.54, 7.83], [5.82, 10.69, 7.85], [2.51, 10.7, 7.88], [0.83, 12.31, 9.19], [4.19, 12.34, 9.2], [5.75, 8.46, 9.34], [2.71, 8.45, 9.37], [0.82, 11.09, 11.38], [4.23, 11.23, 11.56], [5.62, 14.81, 11.74], [2.63, 14.78, 11.62], [2.18, 12.55, 12.97], [6.18, 12.59, 12.96], [6.12, 8.76, 13.64], [2.26, 8.78, 13.65], [5.73, 11.0, 14.99], [2.64, 11.0, 15.01], [4.18, 14.9, 15.07], [0.82, 14.86, 15.19], [5.87, 12.27, 17.33], [2.5, 12.26, 17.33], [4.18, 8.52, 17.44], [0.84, 8.55, 17.44], [2.52, 14.48, 18.76], [5.85, 14.47, 18.77], [0.83, 10.76, 18.81], [4.18, 10.76, 18.85], [2.51, 8.15, 21.1], [5.86, 8.15, 21.14], [0.84, 12.0, 21.18], [4.18, 11.99, 21.18], [5.85, 10.35, 22.51], [2.51, 10.39, 22.52], [0.83, 14.2, 22.62], [4.19, 14.2, 22.62], [0.84, 6.3, 2.59], [4.18, 6.3, 2.59], [5.85, 4.37, 3.2], [2.51, 4.4, 3.33], [2.5, 1.3, 3.84], [5.86, 1.3, 3.89], [4.17, 5.96, 5.74], [0.84, 5.96, 5.71], [4.2, 2.84, 6.31], [0.82, 2.86, 6.31], [5.88, 0.92, 7.06], [2.5, 0.93, 7.04], [5.84, 5.4, 7.67], [2.48, 5.4, 7.69], [0.79, 2.46, 9.42], [4.16, 2.53, 9.49], [5.81, 5.09, 10.71], [2.45, 5.29, 10.65], [5.84, 1.98, 11.45], [2.5, 2.0, 11.48], [0.91, 7.0, 12.85], [4.21, 6.15, 13.12], [4.18, 2.42, 13.48], [0.84, 3.14, 13.57], [2.52, 5.74, 15.12], [5.84, 5.74, 15.13], [2.5, 1.26, 15.88], [5.87, 1.25, 15.88], [0.84, 3.2, 16.49], [4.18, 3.16, 16.62], [4.18, 6.27, 17.14], [0.84, 6.28, 17.16], [2.51, 1.62, 18.99], [5.85, 1.62, 19.0], [2.5, 4.72, 19.6], [5.86, 4.71, 19.61], [0.83, 6.64, 20.35], [4.18, 6.64, 20.35], [0.84, 2.18, 20.95], [4.18, 2.17, 20.96], [5.85, 5.08, 22.77], [2.51, 5.08, 22.82], [2.51, 0.62, 23.34], [5.85, 0.59, 23.46], [0.83, 2.52, 24.07], [4.18, 2.52, 24.07], [0.83, 13.86, 2.59], [4.18, 13.86, 2.59], [5.86, 11.93, 3.2], [2.51, 11.96, 3.32], [2.51, 8.86, 3.83], [5.84, 8.86, 3.9], [4.19, 13.51, 5.7], [0.83, 13.52, 5.7], [4.16, 10.4, 6.29], [0.84, 10.42, 6.31], [5.81, 8.47, 7.06], [2.52, 8.47, 7.11], [5.87, 12.96, 7.67], [2.5, 12.97, 7.66], [0.89, 9.91, 9.44], [4.2, 10.12, 9.52], [4.22, 14.52, 10.03], [0.8, 14.56, 10.14], [5.97, 12.78, 10.69], [2.49, 12.62, 10.73], [5.85, 9.56, 11.49], [2.53, 9.54, 11.47], [0.78, 14.5, 12.93], [4.15, 13.69, 13.1], [4.19, 10.01, 13.49], [0.84, 10.68, 13.6], [2.51, 13.31, 15.14], [5.85, 13.31, 15.14], [2.5, 8.82, 15.88], [5.86, 8.83, 15.88], [0.83, 10.76, 16.5], [4.19, 10.73, 16.62], [4.19, 13.83, 17.13], [0.83, 13.83, 17.18], [2.51, 9.18, 18.99], [5.86, 9.17, 19.0], [2.51, 12.27, 19.6], [5.86, 12.27, 19.61], [0.84, 14.2, 20.34], [4.19, 14.2, 20.35], [0.84, 9.74, 20.95], [4.18, 9.73, 20.96], [5.85, 12.64, 22.77], [2.51, 12.64, 22.82], [2.51, 8.18, 23.34], [5.85, 8.15, 23.46], [0.83, 10.08, 24.07], [4.18, 10.08, 24.07], [4.1, 6.88, 10.03]], "top_of_the_easiest_route_A": [[0.57, 6.38, 0.34], [4.44, 6.38, 0.34], [0.96, 4.14, 1.7], [4.05, 4.14, 1.7], [2.51, 0.21, 1.78], [5.85, 0.26, 1.91], [5.85, 4.04, 24.75], [2.51, 3.99, 24.88], [0.96, 0.36, 24.96], [4.05, 0.36, 24.96], [4.44, 2.61, 26.31], [0.57, 2.6, 26.31], [0.57, 13.94, 0.34], [4.44, 13.94, 0.34], [0.96, 11.7, 1.7], [4.05, 11.7, 1.7], [2.51, 7.77, 1.78], [5.85, 7.82, 1.91], [5.85, 11.6, 24.75], [2.51, 11.55, 24.88], [0.96, 7.92, 24.96], [4.05, 7.92, 24.96], [4.44, 10.16, 26.31], [0.57, 10.16, 26.31], [2.51, 5.13, 0.21], [5.85, 4.46, 0.3], [0.84, 1.82, 1.82], [4.18, 1.82, 1.82], [0.84, 5.6, 24.84], [4.18, 5.6, 24.84], [5.85, 0.68, 26.36], [2.51, 1.35, 26.45], [2.51, 12.69, 0.21], [5.85, 12.02, 0.3], [0.84, 9.38, 1.82], [4.18, 9.38, 1.82], [0.84, 13.16, 24.84], [4.18, 13.16, 24.84], [5.85, 8.24, 26.36], [2.51, 8.91, 26.45], [0.82, 2.86, 4.02], [4.17, 2.85, 4.03], [2.51, 6.61, 4.13], [5.84, 6.56, 4.15], [4.17, 0.63, 5.46], [0.8, 0.62, 5.47], [5.83, 4.36, 5.53], [2.5, 4.35, 5.52], [4.13, 6.96, 7.82], [0.88, 6.98, 7.83], [5.81, 3.11, 7.87], [2.47, 3.08, 7.82], [1.06, 4.8, 9.24], [3.86, 4.67, 9.2], [5.9, 0.9, 9.31], [2.44, 0.86, 9.3], [1.01, 3.62, 11.39], [4.06, 3.56, 11.47], [5.74, 7.38, 11.68], [2.78, 7.12, 11.53], [2.37, 5.02, 12.9], [6.01, 5.01, 12.9], [6.14, 1.22, 13.63], [2.27, 1.18, 13.66], [5.72, 3.46, 15.0], [2.68, 3.46, 15.0], [4.2, 7.42, 15.17], [0.87, 7.34, 15.18], [5.87, 4.73, 17.35], [2.53, 4.73, 17.35], [4.21, 0.98, 17.44], [0.86, 1.02, 17.46], [2.52, 6.94, 18.77], [5.86, 6.93, 18.78], [0.86, 3.22, 18.82], [4.2, 3.22, 18.86], [2.52, 0.6, 21.11], [5.86, 0.6, 21.15], [0.85, 4.45, 21.19], [4.18, 4.45, 21.19], [5.86, 2.8, 22.51], [2.51, 2.83, 22.52], [0.83, 6.65, 22.62], [4.19, 6.65, 22.63], [0.82, 10.42, 4.04], [4.18, 10.43, 4.02], [2.49, 14.15, 4.15], [5.85, 14.13, 4.14], [4.17, 8.22, 5.44], [0.85, 8.22, 5.46], [5.86, 11.93, 5.51], [2.5, 11.93, 5.55], [4.19, 14.52, 7.8], [0.75, 14.51, 7.83], [5.86, 10.7, 7.87], [2.54, 10.7, 7.86], [0.8, 12.34, 9.15], [4.2, 12.31, 9.19], [5.91, 8.53, 9.36], [2.45, 8.53, 9.32], [0.85, 11.1, 11.42], [4.18, 11.2, 11.5], [5.8, 14.78, 11.6], [2.59, 14.74, 11.62], [2.26, 12.55, 12.96], [6.15, 12.57, 12.95], [6.13, 8.84, 13.68], [2.31, 8.79, 13.64], [5.78, 11.04, 15.02], [2.63, 11.03, 15.02], [4.2, 14.93, 15.08], [0.84, 14.9, 15.23], [5.89, 12.29, 17.34], [2.51, 12.29, 17.34], [4.19, 8.56, 17.46], [0.84, 8.58, 17.44], [2.53, 14.49, 18.77], [5.86, 14.49, 18.77], [0.84, 10.78, 18.82], [4.19, 10.78, 18.85], [2.52, 8.16, 21.11], [5.86, 8.16, 21.15], [0.85, 12.01, 21.19], [4.19, 12.0, 21.19], [5.86, 10.36, 22.51], [2.51, 10.39, 22.52], [0.84, 14.21, 22.62], [4.19, 14.21, 22.62], [0.83, 6.3, 2.59], [4.18, 6.3, 2.59], [5.85, 4.36, 3.21], [2.51, 4.4, 3.31], [2.49, 1.28, 3.84], [5.85, 1.3, 3.89], [4.19, 5.96, 5.71], [0.83, 5.96, 5.69], [4.16, 2.83, 6.29], [0.8, 2.82, 6.28], [5.86, 0.91, 7.04], [2.47, 0.88, 7.04], [5.72, 5.36, 7.78], [2.5, 5.39, 7.56], [0.86, 2.51, 9.45], [4.14, 2.43, 9.46], [4.94, 5.58, 10.83], [0.97, 6.93, 10.16], [5.83, 2.03, 11.47], [2.5, 1.9, 11.48], [0.95, 6.92, 12.95], [4.21, 6.47, 13.18], [4.2, 2.5, 13.47], [0.9, 3.16, 13.59], [2.54, 5.78, 15.11], [5.86, 5.78, 15.1], [2.53, 1.29, 15.89], [5.88, 1.29, 15.87], [0.88, 3.23, 16.51], [4.2, 3.19, 16.64], [4.2, 6.3, 17.17], [0.86, 6.3, 17.17], [2.53, 1.64, 19.0], [5.87, 1.63, 19.01], [2.52, 4.73, 19.61], [5.87, 4.73, 19.62], [0.84, 6.65, 20.35], [4.19, 6.65, 20.36], [0.85, 2.19, 20.96], [4.19, 2.18, 20.97], [5.86, 5.09, 22.77], [2.51, 5.09, 22.83], [2.51, 0.63, 23.34], [5.86, 0.59, 23.46], [0.83, 2.52, 24.07], [4.19, 2.52, 24.07], [0.82, 13.86, 2.59], [4.18, 13.86, 2.59], [5.85, 11.93, 3.2], [2.5, 11.96, 3.32], [2.51, 8.86, 3.83], [5.84, 8.85, 3.88], [4.18, 13.49, 5.7], [0.8, 13.49, 5.73], [4.2, 10.42, 6.28], [0.83, 10.42, 6.32], [5.8, 8.47, 7.08], [2.53, 8.51, 7.05], [5.91, 12.95, 7.69], [2.49, 12.97, 7.68], [0.81, 10.1, 9.44], [4.18, 10.01, 9.49], [4.19, 14.51, 10.03], [0.71, 14.44, 10.16], [5.94, 12.6, 10.69], [2.45, 12.6, 10.7], [5.9, 9.66, 11.5], [2.56, 9.51, 11.46], [0.8, 14.45, 13.04], [4.2, 13.82, 13.07], [4.21, 10.15, 13.5], [0.83, 10.72, 13.61], [2.52, 13.34, 15.12], [5.88, 13.34, 15.12], [2.51, 8.87, 15.89], [5.89, 8.88, 15.92], [0.83, 10.79, 16.51], [4.2, 10.77, 16.62], [4.2, 13.84, 17.14], [0.85, 13.85, 17.2], [2.51, 9.2, 19.0], [5.87, 9.19, 19.01], [2.52, 12.29, 19.61], [5.87, 12.28, 19.61], [0.85, 14.22, 20.35], [4.2, 14.2, 20.35], [0.84, 9.75, 20.95], [4.19, 9.74, 20.97], [5.86, 12.64, 22.77], [2.51, 12.64, 22.83], [2.51, 8.18, 23.34], [5.86, 8.15, 23.46], [0.84, 10.08, 24.07], [4.19, 10.08, 24.07], [2.52, 5.11, 10.82]]}, "run_times": ["search for forms and paths on the learned potential PET-MAD (223 atoms): 11,791 s on 16 vCPUs (AMD EPYC).", "r²SCAN relaxations of forms, paths and saddles in the DFT code, 32 runs (223 atoms): 16 to 159 s each on one H100.", "force constants on the learned potential PET-MAD, from which DFT's optimiser starts, 27 runs (223 atoms): 61 to 342 s each on 8 vCPUs (AMD EPYC, Intel Xeon).", "search for forms and paths on the learned potential PET-MAD, 13 runs (95 to 223 atoms): 2 to 2,589 s each on 8 vCPUs (AMD EPYC, Intel Xeon).", "r²SCAN single point, with a search for lower electronic states, in the DFT code, 14 runs (223 atoms): 54 to 80 s each on one H100.", "PBEsol stresses of the perfect crystal, for its lattice, in the DFT code (8 atoms): 54 s on 16 vCPUs (AMD EPYC).", "PBEsol single point, with a search for lower electronic states, in the DFT code, 6 runs (223 atoms): 28 to 37 s each on one H100.", "RPBE stresses of the perfect crystal, for its lattice, in the DFT code (8 atoms): 49 s on 16 vCPUs (AMD EPYC).", "RPBE single point, with a search for lower electronic states, in the DFT code, 6 runs (223 atoms): 29 to 37 s each on one H100.", "r²SCAN single point, with a search for lower electronic states, in the DFT code (224 atoms): 55 s on one H200.", "PBEsol single point, with a search for lower electronic states, in the DFT code (224 atoms): 27 s on one H200.", "RPBE single point, with a search for lower electronic states, in the DFT code (224 atoms): 39 s on one H200.", "r²SCAN relaxations of forms, paths and saddles in the DFT code, 18 runs (95 atoms): 164 to 641 s each on 8 vCPUs (AMD EPYC 9755, Intel Xeon 6975P-C).", "r²SCAN single point, with a search for lower electronic states, in the DFT code, 11 runs (95 to 96 atoms): 327 to 772 s each on 8 vCPUs (AMD EPYC, AMD EPYC 9755, Intel Xeon).", "PBEsol single point, with a search for lower electronic states, in the DFT code, 5 runs (95 to 96 atoms): 134 to 283 s each on 8 vCPUs (AMD EPYC, AMD EPYC 9755).", "RPBE single point, with a search for lower electronic states, in the DFT code, 5 runs (95 to 96 atoms): 156 to 261 s each on 8 vCPUs (AMD EPYC, AMD EPYC 9755)."]}